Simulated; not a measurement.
{"title": "Diffusion of Sn through ordered Ti₂CN, as an interstitial", "series": ["Guests in ordered Ti₂CN, between the sites", "Sn in conducting nitrides, between the sites"], "method": "Plane-wave PAW DFT in our DFT code, in a neutral periodic cell of the ideal crystal, of fixed size, at 0 K, with no zero-point energy or spin–orbit coupling. The learned potential PET-OMat-S 1.0 proposed starting structures, and gives none of the values. r²SCAN relaxed them with quicker settings: a 2×2×2 k-mesh, a smearing of 0.2 eV, coarser grids, larger cores for a host's late metals, and plane waves that fade out around 390 eV. r²SCAN's energies are single points at those structures, on a 6×6×6 mesh (interpolated from a coarser one) with that cutoff at 510 eV and a search for lower electronic and magnetic states, and are extrapolated from a smearing of 0.1 eV to none. PBEsol, RPBE and optB86b-vdW gave single points on the coarse mesh, with spin only where r²SCAN has moments and with those structures stretched to each one's own lattice, and take r²SCAN's correction for the mesh.", "search": "The potential found 49 forms and tried 183 paths between them. r²SCAN then made 48 relaxations, screened the saddles that could matter by single points, and made 38 climbing-image elastic bands, from bent starts. No saddle's vibrations were calculated. The search lets the guest push out a host atom that stays near, but adds no other defect to the ideal crystal. This is diffusion through the perfect lattice, while in a real film grain boundaries are often much faster.", "definitions": "The migration barrier is the highest saddle of the lowest path found on which the guest can travel without end, over the defect's lowest form. The highest saddle over the guest's own element is the solution energy plus the barrier. The guest comes from white (β) Sn. The host's formation energy takes its carbon from diamond. A relaxation volume is by how much the defect would swell the crystal at a fixed shape (which the bulk modulus also assumes), and directions are on the conventional cell's three axes.", "known_errors": "Interstitials' barriers in compounds haven't been checked against measurements. In tests, a final mesh 1.6 times as dense moved 9 barriers by 0.01 eV on average (0.4% of their size, and 0.03 eV at most), and 21 vacancies' formation energies by 0.03 eV on average (1.4% of their size, and 0.13 eV at most). Cells of twice the size moved 14 barriers by 0.09 eV on average (3.0% of their size, and 0.39 eV at most), and 12 vacancies' formation energies by 0.07 eV on average (2.3% of their size, and 0.29 eV at most). VASP in our DFT code's place moved 7 barriers by 0.01 eV on average (0.3% of their size, and 0.02 eV at most), and 4 vacancies' formation energies by 0.01 eV on average (0.3% of their size, and 0.02 eV at most). The search can miss a lower path or form. Of 53 routes that a test searched again, twice as hard and with other potentials, 4 ended with a saddle or a resting form over 0.1 eV lower, and 2 with one that much higher, by up to 23% of the barrier. ", "host": {"name": "ordered Ti₂CN", "structure": "rock salt with C and N in the γ-LiFeO₂ order, as a model of the random alloy", "space_group": "I4_1/amd (141)", "r²SCAN lattice constants, Å": [4.272, 4.272, 8.582], "r²SCAN bulk modulus, GPa": 280, "supercell": "128 sites, at least 12.08 Å from their images", "formation energy, eV per atom": {"r²SCAN": -1.54, "PBEsol": -1.47, "RPBE": -1.24, "optB86b-vdW": -1.49}, "r²SCAN mean Bader charges, e": {"Ti": 1.83, "C": -1.9, "N": -1.76}}, "values": {"migration barrier, eV": {"r²SCAN": 2.61, "PBEsol": 2.94, "RPBE": 2.69, "optB86b-vdW": 2.85}, "solution energy, eV": {"r²SCAN": 12.79, "PBEsol": 12.27, "RPBE": 11.88, "optB86b-vdW": 12.22}, "highest saddle over the guest's own element, eV": {"r²SCAN": 15.39, "PBEsol": 15.21, "RPBE": 14.56, "optB86b-vdW": 15.07}, "directions": "That barrier is for travel within the (0 0 1) plane or any equivalent.", "migration barrier in all three dimensions, eV": {"r²SCAN": 2.82, "PBEsol": 3.15, "RPBE": 2.88, "optB86b-vdW": 3.05}, "agreement": "r²SCAN, PBEsol, RPBE and optB86b-vdW put the migration barrier from 2.61 to 2.94 eV, a spread of 13% of r²SCAN's value."}, "rates": {"about": "Each is log₁₀ of a rate in s⁻¹, as ν exp(−E/kT) with that functional's energy. ν is 3.7 THz, the frequency in a sine-shaped well of the limiting hop's r²SCAN height, length and mass. That leaves out the entropy and the number of equivalent hops, which can add two or more decades, and an error of 0.1 eV is 0.75 decades at 400 °C.", "one interstitial's passages over the highest saddle": {"100 °C": {"r²SCAN": -22.7, "PBEsol": -27.1, "RPBE": -23.7, "optB86b-vdW": -25.9}, "400 °C": {"r²SCAN": -7.0, "PBEsol": -9.4, "RPBE": -7.5, "optB86b-vdW": -8.8}, "800 °C": {"r²SCAN": 0.3, "PBEsol": -1.2, "RPBE": -0.0, "optB86b-vdW": -0.8}}}, "the lowest form, in r²SCAN": {"form": "The guest is on a site of N, 0.15 Å from its centre. Empty or shared site: C (2.9 Å from the guest). An atom of N (3.0 Å from the guest) stands on a site of C. An atom of C (2.1 Å from the guest) lies off the sites, 1.3 Å from an atom of C. An atom of C (3.2 Å from the guest) lies off the sites, 1.3 Å from an atom of C.", "guest's nearest atoms' distances, Å": {"C": [2.15], "Ti": [2.45, 2.45, 2.46, 2.46, 2.48, 2.49]}, "guest's Bader charge, e": -0.29, "guest's Bader volume, Å³": 17.3, "guest's moment, μB": 0.0, "relaxation volume, Å³": 30.0, "atoms around the guest (x y z from it, Å)": "C -1.73 -0.04 1.27; Ti 0.21 -0.01 2.44; Ti 0.17 2.44 -0.14; Ti 0.15 -0.01 -2.45; Ti 0.16 -2.45 -0.14; Ti 2.48 0.00 -0.03; Ti -2.44 0.01 -0.50; C -2.03 2.16 -0.15; N -2.04 -2.22 -0.17; N 0.14 2.14 2.12; N 0.13 -2.16 2.12; C 2.29 -0.01 2.11; C 0.14 2.16 -2.25; C 0.13 -2.18 -2.24; C 2.26 -2.16 -0.07; N -2.02 -0.01 -2.39; C 2.28 2.15 -0.06; N 2.27 -0.01 -2.23; C -1.96 0.01 2.55"}, "the highest saddle, in r²SCAN": {"on a hop in which": "the guest moves 1.51 Å and an atom of Ti moves 1.39 Å", "guest's nearest atoms' distances, Å": {"N": [1.95, 2.34], "C": [1.98, 2.05], "Ti": [2.31, 2.36, 2.48]}, "guest's Bader charge, e": 1.23, "guest's Bader volume, Å³": 11.6, "guest's moment, μB": 0.0, "relaxation volume, Å³": 32.5, "atoms around the guest (x y z from it, Å)": "N -1.52 0.67 -1.02; C 1.03 0.63 1.57; C 1.01 -1.52 -0.93; Ti 1.60 0.81 -1.47; N -1.23 -1.48 1.32; Ti -1.46 0.78 1.68; Ti -1.40 -1.78 -1.03; Ti 1.13 -1.69 1.52; C 0.96 2.71 -0.88; Ti 0.96 2.74 1.26; Ti -1.23 2.78 -0.92; N -1.23 2.74 1.34; N 0.90 0.60 -3.20; Ti -1.26 0.61 -3.09; Ti 3.13 0.63 1.38; N 3.32 0.61 -0.81"}, "path": {"about": "Energies here are r²SCAN's with the quicker settings, over form A, which is the lowest with the final ones. These hops can be repeated without end, and each round advances the guest by 2.14 Å along [1 0 0] on average.", "forms": {"A": {"energy, eV": 0.0, "form": "The guest is on a site of N, 0.15 Å from its centre. Empty or shared site: C (2.9 Å from the guest). An atom of N (3.0 Å from the guest) stands on a site of C. An atom of C (2.1 Å from the guest) lies off the sites, 1.3 Å from an atom of C. An atom of C (3.2 Å from the guest) lies off the sites, 1.3 Å from an atom of C."}, "B": {"energy, eV": 1.55, "form": "The guest is on a site of Ti, 0.08 Å from its centre. Empty or shared site: Ti (3.1 Å from the guest). An atom of Ti (2.7 Å from the guest) lies off the sites, 1.85 Å from an atom of N. An atom of Ti (3.6 Å from the guest) lies off the sites, 1.85 Å from an atom of N."}, "C": {"energy, eV": 1.61, "form": "The guest is on a site of Ti, 0.09 Å from its centre. Empty or shared site: Ti (3.1 Å from the guest). An atom of Ti (2.7 Å from the guest) lies off the sites, 1.86 Å from an atom of N. An atom of Ti (3.6 Å from the guest) lies off the sites, 1.86 Å from an atom of N."}, "D": {"energy, eV": 1.88, "form": "The guest is on a site of Ti, 0.06 Å from its centre. An atom of Ti (4.0 Å from the guest) lies off the sites, 1.87 Å from an atom of N."}, "E": {"energy, eV": 1.78, "form": "The guest is on a site of Ti, 0.1 Å from its centre. Empty or shared site: Ti (4.2 Å from the guest). An atom of Ti (4.3 Å from the guest) lies off the sites, 1.85 Å from an atom of N. An atom of Ti (4.3 Å from the guest) lies off the sites, 1.85 Å from an atom of N."}, "F": {"energy, eV": 1.65, "form": "The guest is on a site of Ti, 0.06 Å from its centre. Empty or shared site: Ti (3.1 Å from the guest). An atom of Ti (2.7 Å from the guest) lies off the sites, 1.86 Å from an atom of N. An atom of Ti (3.7 Å from the guest) lies off the sites, 1.86 Å from an atom of N."}, "G": {"energy, eV": 1.57, "form": "The guest is on a site of Ti, 0.5 Å from its centre. Empty or shared site: Ti (3.6 Å from the guest). An atom of Ti (2.3 Å from the guest) lies off the sites, 1.85 Å from an atom of N. An atom of Ti (4.4 Å from the guest) lies off the sites, 1.85 Å from an atom of N."}, "H": {"energy, eV": 2.18, "form": "The guest lies off the sites, 1.8 Å from the nearest."}}, "hops": [{"from": "B", "to": "C", "in which": "an atom of Ti moves 0.7 Å", "top, eV": 1.71}, {"from": "C", "to": "D", "in which": "an atom of Ti moves 1.54 Å and an atom of Ti moves 1.01 Å", "top, eV": 2.33}, {"from": "D", "to": "E", "in which": "an atom of Ti moves 0.64 Å", "top, eV": 1.92}, {"from": "E", "to": "F", "in which": "an atom of Ti moves 1.98 Å and an atom of Ti moves 1.09 Å", "top, eV": 2.33}, {"from": "F", "to": "G", "in which": "an atom of Ti moves 1.84 Å and an atom of Ti moves 1.04 Å", "top, eV": 2.23}, {"from": "G", "to": "H", "in which": "the guest moves 1.51 Å and an atom of Ti moves 1.39 Å", "top, eV": 2.58}, {"from": "H", "to": "G", "in which": "the guest moves 1.51 Å and an atom of Ti moves 1.39 Å", "top, eV": 2.58}, {"from": "G", "to": "F", "in which": "an atom of Ti moves 1.84 Å and an atom of Ti moves 1.04 Å", "top, eV": 2.23}, {"from": "F", "to": "E", "in which": "an atom of Ti moves 1.98 Å and an atom of Ti moves 1.09 Å", "top, eV": 2.33}, {"from": "E", "to": "D", "in which": "an atom of Ti moves 0.64 Å", "top, eV": 1.92}, {"from": "D", "to": "C", "in which": "an atom of Ti moves 1.54 Å and an atom of Ti moves 1.01 Å", "top, eV": 2.33}, {"from": "C", "to": "B", "in which": "an atom of Ti moves 0.7 Å", "top, eV": 1.71}]}, "run_times": ["r²SCAN relaxation of the perfect supercell, in our DFT code (128 atoms): 63 s on 16 vCPUs (AMD EPYC).", "r²SCAN single points at the full cutoff, on the fine mesh with a search for lower electronic states, and on the coarse mesh, in our DFT code (128 atoms): 909 s on 16 vCPUs (AMD EPYC).", "single points in PBEsol, RPBE, optB86b-vdW, in our DFT code (128 atoms): 143 s on 8 vCPUs (AMD EPYC).", "relaxations of a reference crystal or molecule in each functional, in our DFT code, 10 runs (2 to 8 atoms): 5 to 119 s each on 8 vCPUs (AMD EPYC).", "a search for forms and paths with the learned potential PET-OMat-S 1.0, which only proposes structures, 2 runs (129 atoms): 2,675 to 2,913 s each on 8 vCPUs (AMD EPYC).", "a stretch of the search for the lowest path, which is many r²SCAN relaxations and elastic bands, in our DFT code (129 atoms): 1,158 s on one H100.", "r²SCAN single points at the full cutoff, on the fine mesh with a search for lower electronic states, and on the coarse mesh, in our DFT code, 5 runs (129 atoms): 42 to 55 s each on one H100.", "single points in PBEsol, RPBE, optB86b-vdW, in our DFT code (129 atoms): 33 s on one H100."]}